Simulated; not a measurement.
{"material": "P2/c ScTaO₄(010) on P-3m1 Rb₂PtC₂(11-20)", "family": "junctions of semiconductors and insulators", "design": {"substrate": "Rb2PtC2", "film": "ScTaO4", "fit": 1}, "method": "One abrupt interface between two stoichiometric slabs in vacuum, at 0 K, with the film strained to the substrate. Indices are on the axes of each space group's standard setting. Each crystal was relaxed beforehand in r²SCAN+rVV10 in VASP. The learned potential PET-MAD ranked its faces and endings, and with D3 chose the arrangement, and but for magnetic metals and some other magnets set the film's thinning and inner displacements and each slab's far face, which DFT holds as they are. r²SCAN+rVV10 in our DFT code (PAW, 480 eV, dipole correction) relaxed up to 6 Å on each side of the interface, and the same atoms of each slab alone, for up to three pairs of endings. The values are those of the pair with the highest work of separation less the cost of its two cuts, which is the potential's less what the bare slabs gain in DFT. Band edges are those of the unstrained bulk crystals in HSE06, plus any spin–orbit shift from r²SCAN in VASP, lined up by the atoms' potentials in each slab's middle, and followed to the interface along any field there.", "check_against_measurements": {"summary": "The valence offsets were compared with published measurements on 103 pairs, whatever face was measured, and the conduction offsets on 40, many of them derived from measured gaps. They were 0.91 and 0.93 eV off (root mean square). Half of the valence offsets were within 0.38 eV, but 19 missed by over 1 eV, and the worst by 3.9 eV. Sorted afterwards, those with a face that is said to be made neutral by a partly filled plane, or with a warning of a field, did no better than predicting no change, and those with a gap of over 6 eV were about 1.2 eV off. The work and the dipole are unchecked. About a fifth of the library was added after this comparison: most of its magnets, ordered alloys and semimetals, every crystal of over 24 atoms, and those with Pr, Nd or a noble gas.", "properties": {"valence offset": {"bar": "missed, with a mean error in a change of 0.92 eV, against a bar of 0.35 and 1.76 for predicting no change", "least_change_taken_as_resolved": "0.95 eV"}, "conduction offset": {"bar": "missed, with a mean error in a change of 0.70 eV, against a bar of 0.35 and 1.42 for predicting no change", "least_change_taken_as_resolved": "0.95 eV"}}}, "warnings": ["Nothing tests how far the two crystals would react in time, or whether this interface could be grown. Other faces, endings or oxygen contents can give very different values."], "substrate": {"formula": "Rb2PtC2", "space_group": "P-3m1", "lattice_lengths_A": [5.352, 5.352, 5.191], "face": "(11-20)", "cells_in_the_ending": 1, "outer_planes_before_relaxing": "Rb₂PtC₂, Rb₂PtC₂ at 2.7 Å", "on_the_relaxed_bare_face": "each element's outermost atom lies at a depth of 0.0 Å for Rb, 0.2 Å for C and 0.2 Å for Pt", "hse06_gap_eV": 1.49, "r2scan_rvv10_gap_without_spin_orbit_coupling_eV": 1.19, "spin_orbit_coupling_included": true, "bare_ionisation_energy_eV": 3.01, "bare_electron_affinity_eV": 1.52}, "film": {"formula": "ScTaO4", "space_group": "P2/c", "lattice_lengths_A": [4.803, 5.675, 5.108], "face": "(010)", "cells_in_the_ending": 1, "outer_planes_before_relaxing": "O₂, Sc at 0.4 Å, Ta at 1.2 Å, O₂ at 1.6 Å", "on_the_relaxed_bare_face": "each element's outermost atom lies at a depth of 0.0 Å for O, 0.5 Å for Sc and 1.1 Å for Ta", "note": "The lattice lengths are the unstrained crystal's, and the bare levels the strained film's.", "hse06_gap_eV": 5.79, "r2scan_rvv10_gap_without_spin_orbit_coupling_eV": 4.66, "spin_orbit_coupling_included": true, "bare_ionisation_energy_eV": 7.72, "bare_electron_affinity_eV": 1.93}, "fit": "2 cells of ScTaO₄(010) on 1 of Rb₂PtC₂(11-20), with [001] along [0001], in 48.1 Å² and 141 atoms; the film is strained by +1.9% and −3.8% in the plane and +1.6% along its normal", "values": {"valence_offset_eV": -3.57, "conduction_offset_eV": 0.73, "work_of_separation_J_per_m2": 0.8, "shortest_distance_across_A": 2.7, "interface_dipole_eV": 1.14, "alignment": "straddling (type I), with the lower conduction edge in Rb₂PtC₂ and the higher valence edge in Rb₂PtC₂"}, "standard_errors": {}, "definitions": {"valence_offset_eV": "The film's valence edge less the substrate's.", "conduction_offset_eV": "The film's conduction edge less the substrate's.", "work_of_separation_J_per_m2": "The energy to part the interface into two relaxed slabs, with the film still strained.", "shortest_distance_across_A": "The shortest distance between an atom of the substrate and one of the film.", "interface_dipole_eV": "How far joining raises the film's levels against the substrate's, from where a common vacuum level puts them."}, "search": ["the learned potential PET-MAD, with D3's dispersion, relaxed 32 placings, and has a work of separation of 0.90 J/m² for this one", "Rb₂PtC₂ ends, before relaxing and in one cell of its face, in Rb₂PtC₂, Rb₂PtC₂ at 2.7 Å", "ScTaO₄ ends, before relaxing and in one cell of its face, in O₂, Sc at 0.4 Å, Ta at 1.2 Å, O₂ at 1.6 Å"], "other_endings": [], "bonding": "shortest distance across 2.70 Å (Sc–Pt, the film's atom first); contacts within 1.17 times their covalent radii and 0.7 Å of both atoms' shortest: Sc–Pt 2.1 per nm² at 2.70 Å, O–Rb 8.3 per nm² at 2.90–3.01 Å", "structure": {"cell_A": [[5.191, 0.0, 0.0], [0.0, 9.27, 0.0], [0.0, 0.0, 60.48]], "symbols": "Rb Rb Pt C C Rb Rb Pt C C Rb Rb Pt C C Rb Rb Pt C C Rb Rb Pt C C Rb Rb Pt C C Rb Rb Pt C C Rb Rb Pt C C Rb Rb Pt C C O O Sc Ta O O O O Ta Sc O O O O Sc Ta O O O O Ta Sc O O O O Sc Ta O O O O Ta Sc O O O O Sc Ta O O O O Ta Sc O O O O Sc Ta O O O O Ta Sc O O O O Sc Ta O O O O Ta Sc O O O O Sc Ta O O O O Ta Sc O O O O Sc Ta O O O O Ta Sc O O", "substrate_atoms": 45, "positions_from_the_learned_potential_A": [[3.57, 6.46, 7.5], [1.69, 2.85, 7.5], [0.03, 0.02, 7.79], [3.25, 0.05, 7.79], [1.99, 9.26, 7.79], [3.75, 1.61, 10.32], [1.46, 7.68, 10.31], [0.02, 4.64, 10.03], [3.25, 4.66, 10.06], [1.99, 4.63, 10.06], [3.72, 6.18, 12.86], [1.47, 3.09, 12.86], [0.0, 0.0, 12.86], [3.23, 0.0, 12.86], [1.96, 0.0, 12.86], [3.72, 1.54, 15.54], [1.47, 7.72, 15.54], [0.0, 4.63, 15.54], [3.23, 4.63, 15.54], [1.96, 4.63, 15.54], [3.72, 6.18, 18.21], [1.47, 3.09, 18.21], [0.0, 0.0, 18.21], [3.23, 0.0, 18.21], [1.96, 0.0, 18.21], [3.72, 1.54, 20.89], [1.47, 7.72, 20.89], [0.0, 4.63, 20.89], [3.23, 4.63, 20.89], [1.96, 4.63, 20.89], [3.72, 6.18, 23.56], [1.47, 3.09, 23.56], [0.0, 0.0, 23.56], [3.23, 0.0, 23.56], [1.96, 0.0, 23.56], [3.71, 1.6, 26.16], [1.39, 7.62, 26.13], [5.17, 4.62, 26.24], [3.21, 4.63, 26.24], [1.94, 4.6, 26.24], [3.29, 6.25, 29.05], [1.65, 2.89, 29.02], [5.12, 9.19, 28.7], [3.15, 9.23, 28.62], [1.89, 9.19, 28.62], [0.83, 3.39, 52.98], [4.03, 1.16, 52.98], [2.42, 9.23, 52.49], [5.02, 2.27, 51.87], [3.41, 3.33, 51.37], [1.44, 1.21, 51.37], [4.05, 1.24, 50.18], [0.8, 3.3, 50.18], [2.42, 2.28, 49.75], [5.02, 9.23, 48.9], [1.6, 1.06, 48.58], [3.25, 3.49, 48.58], [0.65, 3.49, 47.22], [4.21, 1.06, 47.22], [2.42, 9.23, 46.94], [5.02, 2.27, 46.02], [3.38, 3.31, 45.64], [1.48, 1.24, 45.64], [4.07, 1.24, 44.42], [0.78, 3.31, 44.41], [2.42, 2.27, 44.03], [5.02, 9.23, 43.12], [1.61, 1.06, 42.83], [3.24, 3.49, 42.83], [0.65, 3.49, 41.46], [4.21, 1.06, 41.46], [2.42, 9.23, 41.17], [5.02, 2.27, 40.25], [3.38, 3.31, 39.87], [1.48, 1.24, 39.87], [4.07, 1.24, 38.65], [0.78, 3.31, 38.65], [2.42, 2.27, 38.27], [5.02, 9.23, 37.35], [1.61, 1.06, 37.06], [3.24, 3.49, 37.06], [0.69, 3.47, 35.73], [4.23, 1.05, 35.68], [2.43, 9.23, 35.46], [5.14, 2.22, 34.54], [3.58, 3.34, 34.06], [1.6, 1.25, 34.13], [4.2, 1.2, 32.82], [1.0, 3.33, 33.02], [2.58, 2.26, 32.46], [5.02, 9.22, 31.46], [1.54, 1.23, 31.34], [3.52, 3.44, 31.27], [0.83, 8.02, 52.98], [4.03, 5.79, 52.98], [2.42, 4.59, 52.49], [5.02, 6.91, 51.87], [3.41, 7.97, 51.37], [1.44, 5.85, 51.37], [4.05, 5.88, 50.18], [0.8, 7.94, 50.18], [2.42, 6.91, 49.75], [5.02, 4.59, 48.9], [1.6, 5.69, 48.58], [3.25, 8.13, 48.58], [0.65, 8.13, 47.22], [4.21, 5.7, 47.22], [2.42, 4.59, 46.94], [5.02, 6.91, 46.02], [3.38, 7.94, 45.64], [1.48, 5.88, 45.64], [4.07, 5.88, 44.42], [0.78, 7.94, 44.41], [2.42, 6.91, 44.03], [5.02, 4.59, 43.12], [1.61, 5.7, 42.83], [3.24, 8.12, 42.83], [0.65, 8.13, 41.46], [4.21, 5.7, 41.46], [2.42, 4.59, 41.17], [5.02, 6.91, 40.25], [3.38, 7.94, 39.87], [1.48, 5.88, 39.87], [4.07, 5.88, 38.65], [0.78, 7.94, 38.65], [2.42, 6.91, 38.27], [5.02, 4.59, 37.35], [1.61, 5.7, 37.06], [3.24, 8.12, 37.06], [0.62, 8.14, 35.68], [4.16, 5.72, 35.73], [2.43, 4.59, 35.38], [4.91, 6.97, 34.54], [3.25, 7.93, 34.13], [1.28, 5.84, 34.07], [3.86, 5.86, 33.01], [0.65, 7.98, 32.83], [2.27, 6.92, 32.46], [5.02, 4.59, 32.13], [1.34, 5.74, 31.28], [3.3, 7.96, 31.34]], "relaxed_positions_A": [[3.57, 6.46, 7.5], [1.69, 2.85, 7.5], [0.03, 0.02, 7.79], [3.25, 0.05, 7.79], [1.99, 9.26, 7.79], [3.75, 1.61, 10.32], [1.46, 7.68, 10.31], [0.02, 4.64, 10.03], [3.25, 4.66, 10.06], [1.99, 4.63, 10.06], [3.72, 6.18, 12.86], [1.47, 3.09, 12.86], [0.0, 0.0, 12.86], [3.23, 0.0, 12.86], [1.96, 0.0, 12.86], [3.72, 1.54, 15.54], [1.47, 7.72, 15.54], [0.0, 4.63, 15.54], [3.23, 4.63, 15.54], [1.96, 4.63, 15.54], [3.72, 6.18, 18.21], [1.47, 3.09, 18.21], [0.0, 0.0, 18.21], [3.23, 0.0, 18.21], [1.96, 0.0, 18.21], [3.72, 1.54, 20.89], [1.47, 7.72, 20.89], [0.0, 4.63, 20.89], [3.23, 4.63, 20.89], [1.96, 4.63, 20.89], [3.72, 6.18, 23.56], [1.47, 3.09, 23.56], [0.0, 0.0, 23.56], [3.23, 0.0, 23.56], [1.96, 0.0, 23.56], [3.69, 1.59, 26.15], [1.42, 7.63, 26.13], [5.15, 4.61, 26.31], [3.19, 4.62, 26.3], [1.92, 4.6, 26.3], [3.29, 6.26, 29.02], [1.68, 2.91, 29.0], [5.1, 9.22, 28.75], [3.13, 9.24, 28.68], [1.87, 9.2, 28.68], [0.83, 3.39, 52.99], [4.04, 1.16, 52.99], [2.43, 9.23, 52.49], [5.03, 2.27, 51.87], [3.42, 3.33, 51.38], [1.45, 1.21, 51.38], [4.06, 1.24, 50.19], [0.81, 3.3, 50.18], [2.43, 2.28, 49.76], [5.03, 9.23, 48.9], [1.61, 1.06, 48.58], [3.26, 3.49, 48.59], [0.66, 3.49, 47.23], [4.21, 1.06, 47.23], [2.43, 9.23, 46.94], [5.03, 2.27, 46.03], [3.39, 3.31, 45.64], [1.48, 1.24, 45.65], [4.08, 1.24, 44.42], [0.79, 3.31, 44.42], [2.43, 2.27, 44.04], [5.03, 9.23, 43.12], [1.62, 1.06, 42.84], [3.25, 3.49, 42.84], [0.66, 3.49, 41.46], [4.21, 1.06, 41.47], [2.43, 9.23, 41.18], [5.03, 2.27, 40.26], [3.39, 3.31, 39.88], [1.48, 1.24, 39.88], [4.08, 1.24, 38.66], [0.79, 3.31, 38.66], [2.43, 2.27, 38.28], [5.03, 9.23, 37.36], [1.62, 1.06, 37.07], [3.25, 3.49, 37.07], [0.69, 3.47, 35.74], [4.24, 1.05, 35.7], [2.44, 9.23, 35.45], [5.13, 2.22, 34.53], [3.56, 3.34, 34.09], [1.6, 1.25, 34.15], [4.2, 1.21, 32.84], [0.98, 3.34, 33.01], [2.58, 2.27, 32.47], [5.03, 9.23, 31.45], [1.54, 1.24, 31.37], [3.51, 3.45, 31.28], [0.83, 8.02, 52.99], [4.04, 5.79, 52.99], [2.43, 4.59, 52.49], [5.03, 6.91, 51.87], [3.42, 7.97, 51.38], [1.45, 5.85, 51.38], [4.06, 5.88, 50.19], [0.81, 7.94, 50.18], [2.43, 6.91, 49.76], [5.03, 4.59, 48.9], [1.61, 5.69, 48.58], [3.26, 8.13, 48.59], [0.66, 8.13, 47.23], [4.21, 5.7, 47.23], [2.43, 4.59, 46.94], [5.03, 6.91, 46.03], [3.39, 7.94, 45.64], [1.48, 5.88, 45.65], [4.08, 5.88, 44.42], [0.79, 7.94, 44.42], [2.43, 6.91, 44.04], [5.03, 4.59, 43.12], [1.62, 5.7, 42.84], [3.25, 8.12, 42.84], [0.66, 8.13, 41.46], [4.21, 5.7, 41.47], [2.43, 4.59, 41.18], [5.03, 6.91, 40.26], [3.39, 7.94, 39.88], [1.48, 5.88, 39.88], [4.08, 5.88, 38.66], [0.79, 7.94, 38.66], [2.43, 6.91, 38.28], [5.03, 4.59, 37.36], [1.62, 5.7, 37.07], [3.25, 8.12, 37.07], [0.63, 8.14, 35.7], [4.18, 5.71, 35.74], [2.43, 4.59, 35.37], [4.93, 6.96, 34.53], [3.27, 7.93, 34.15], [1.32, 5.85, 34.09], [3.9, 5.85, 33.01], [0.68, 7.98, 32.84], [2.29, 6.92, 32.47], [5.04, 4.59, 32.08], [1.37, 5.74, 31.28], [3.33, 7.96, 31.37]], "largest_force_eV_per_A": 0.023}, "run_times": ["structure search with the learned potential PET-MAD and D3 (141 atoms): 201 s on 16 vCPUs (AMD EPYC).", "r²SCAN+rVV10 potentials and edges of a bulk crystal in our DFT code, 2 runs (5 to 12 atoms): 4 to 5 s each on 16 vCPUs (AMD EPYC).", "HSE06 band edges of a bulk crystal in our DFT code, 2 runs (5 to 12 atoms): 6 to 11 s each on 16 vCPUs (AMD EPYC).", "r²SCAN+rVV10 relaxation of a slab in our DFT code, 3 runs (45 to 141 atoms): 44 to 552 s each on 16 vCPUs (AMD EPYC, Intel Xeon).", "r²SCAN+rVV10 single point of a slab in our DFT code, 3 runs (45 to 141 atoms): 16 to 85 s each on 16 vCPUs (AMD EPYC, Intel Xeon)."]}